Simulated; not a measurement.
{"formula": "Mg5NiZn4", "space_group": "P4/mmm", "property": "Bader charges", "method": {"name": "r²SCAN, with Bader's analysis of the density", "program": "our DFT code", "known_error": "In our tests on over 100 crystals, our DFT code's and VASP's mean charges of an element differed by 0.01 e in the median, and by about 0.3 e at most, in perchlorates, where our DFT code's match a calculation with all the electrons."}, "notes": ["Sites are numbered by element in the order of the structure's list, and are given only where an element's atoms differ by 0.05 e or more.", "A Bader charge is not an oxidation state: in a salt it's usually smaller, and in an alloy it also counts how the atoms share the space.", "Our own script averages the atoms' charges, and gives any maximum of the density on a bond between two like atoms of a non-metal or metalloid to those atoms.", "Electrons between the atoms, as in an electride, count as an atom's unless the density has a maximum there."], "structure": {"cell": {"a": 3.199, "c": 16.149}, "sites": [["Mg", "1a", 0, 0, 0], ["Mg", "2g", 0, 0, 0.2077], ["Mg", "2g", 0, 0, 0.4131], ["Ni", "1d", 0.5, 0.5, 0.5], ["Zn", "2h", 0.5, 0.5, 0.1032], ["Zn", "2h", 0.5, 0.5, 0.3143]], "relaxed_in": "r²SCAN", "starting_structure": "a guess, made by putting other elements into a known structure and scaling its cell"}, "values": {"mean_charges_e": {"Mg": 1.55, "Ni": -1.78, "Zn": -1.49}, "charges_of_unlike_sites_e": {"Zn1": -1.55, "Zn2": -1.42}, "mean_basin_volumes_Å3": {"Mg": 6.1, "Ni": 24.7, "Zn": 27.5}}, "ground_state": {"method": "r²SCAN", "program": "our DFT code", "energy_above_hull_meV_per_atom": 95, "magnetic_order": "none"}, "run_times": {"this_property": ["Our DFT code, r²SCAN single point with Bader charges (10 atoms, 484 k-points): 21 s on 4 vCPUs (AMD EPYC)."]}}